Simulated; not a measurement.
{"formula": "Y2Ir4ZnSn3", "space_group": "P-4m2", "property": "plasma frequency and Fermi velocity", "method": {"name": "r²SCAN", "program": "The DFT code and BoltzTraP2 26.3.1", "known_error": "In our tests on 28 metals, its plasma frequencies missed the measured ones by 13% in the median and were mostly too high, most of all in the magnets Fe and FeSn, at 1.7 and 2.6 times the measured."}, "notes": ["BoltzTraP2 interpolated the bands from 252 irreducible k-points. The sums over the Fermi surface are at 300 K, without spin–orbit coupling. The plasma frequency is Drude's, unscreened. All electrons are taken to have one mean free path λ, which isn't calculated. Correlations that make electrons heavier are left out."], "values": {"plasma_frequency_eV": 3.78, "rms_fermi_velocity_1e5_m_per_s": 4.59, "resistivity_times_mean_free_path_1e-16_ohm_m2": 17.0, "lowest_plasma_frequency_eV": 2.99, "highest_plasma_frequency_eV": 4.12, "resistivity_times_mean_free_path_along_best_axis_1e-16_ohm_m2": 14.5, "resistivity_times_mean_free_path_along_worst_axis_1e-16_ohm_m2": 25.7}, "structure": {"cell": {"a": 4.262, "c": 11.116}, "sites": [["Y", "2g", 0, 0.5, 0.2537], ["Ir", "1a", 0, 0, 0], ["Ir", "1b", 0.5, 0.5, 0], ["Ir", "2g", 0, 0.5, 0.6361], ["Zn", "1c", 0.5, 0.5, 0.5], ["Sn", "1d", 0, 0, 0.5], ["Sn", "2g", 0, 0.5, 0.8663]], "relaxed_in": "r²SCAN", "starting_structure": "a guess, made by putting other elements into a known structure and scaling its cell"}, "ground_state": {"method": "r²SCAN", "program": "dft", "energy_above_hull_meV_per_atom": 106, "magnetic_order": "none"}, "notes_on_the_results": {"notes": ["The plasma frequency is 4.12 eV in the ab plane and 2.99 along c, with a root mean square of 3.78. On their own k-mesh, these sums have 0.52 states per eV and atom at the Fermi level.", "The resistivity times λ is 14.5 × 10⁻¹⁶ Ω m² in the ab plane and 25.7 along c, with a harmonic mean of 17.0."]}, "run_times": {"this_property": ["r²SCAN single point with band energies (10 atoms, 256 k-points, bands at 50 k-points): 38 s on 4 vCPUs (Intel Xeon).", "r²SCAN single point with band energies, 4 runs (10 atoms, 256 k-points): from 16 s (bands at 105 k-points) to 43 s (bands at 320 k-points) on 16 vCPUs (Intel Xeon), summing to 2.0 min.", "BoltzTraP2, band interpolation and Boltzmann transport, 3 runs (10 atoms, 8 bands): from 3 s (50 irreducible k-points) to 4 s (252 irreducible k-points) on 4 vCPUs (Intel Xeon), summing to 10 s.", "Together these used 35 vCPU-minutes."]}}